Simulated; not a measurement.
{"series": "Adsorption of C2H4 on α-Al₂O₃(0001)", "what_changes": "how the surface is ended", "about": "These values are gathered from the members' own records, and the series may have further members that aren't given here. A pair of members is compared in the methods that have both. The methods disagree on it if two put it in opposite orders, each by more than any stated margin, and it's otherwise too close to tell if one is within that margin. Signs are counted likewise. A percentage is null where the mean size is within the margin. Agreement between methods doesn't show that they're right.", "quantities": [{"quantity": "adsorption energy, in eV", "methods_and_checks": ["Plane-wave PAW DFT, with one adsorbate in a periodic slab's cell. A learned potential proposed the poses, r²SCAN+rVV10 relaxed the best, and the other functionals took its lowest structure, which they relaxed again on metals and left as it was elsewhere, so another form may be lower in them. Each value is for the lowest structure found in which the adsorbate stays whole, counted from the clean slab and the free adsorbate, and is negative for binding. A member that reacted in every start, or in effect in its lowest structure, is missing. Reactions weren't searched for and no barrier was calculated, so a member with no remark on a lower product may be only metastable too. Members can also differ in their cell, as each one's coverage shows, and unlike surfaces in their slab's thickness and in how fully they're ended."], "members": [{"member": "bare α-Al₂O₃(0001)", "note": "0.7 per nm²; C partly bonded to the surface's Al at 2.39 Å", "r²SCAN+rVV10": -0.91, "rev-vdW-DF2": -0.79, "RPBE-D3": -0.76, "HSE06-D3": -0.94, "ωB97M-V": -0.89}, {"member": "fluorinated α-Al₂O₃(0001), with 15.3 bridging F per nm²", "note": "0.7 per nm²; no bond to the surface; its class is unchecked against measurements", "r²SCAN+rVV10": -0.18, "rev-vdW-DF2": -0.15, "RPBE-D3": -0.18, "HSE06-D3": -0.21, "ωB97M-V": -0.19}, {"member": "hydroxylated α-Al₂O₃(0001), with 15.3 bridging OH per nm²", "note": "0.7 per nm²; no bond to the surface; its class is unchecked against measurements", "r²SCAN+rVV10": -0.32, "rev-vdW-DF2": -0.28, "RPBE-D3": -0.36, "HSE06-D3": -0.36, "ωB97M-V": -0.33}], "agreement": {"margin": 0.05, "all methods": {"on_each_member's_sign": {"agree": 3, "disagree": 0}, "on_each_pair's_order": {"agree": 3, "disagree": 0}}, "rev-vdW-DF2 against r²SCAN+rVV10": {"on_each_member's_sign": {"agree": 3, "disagree": 0}, "on_each_pair's_order": {"agree": 3, "disagree": 0}, "mean_difference": 0.0633, "mean_absolute_difference_as_percent_of_the_mean_size": 13.5, "mean_absolute_difference_in_changes_between_members_as_percent_of_their_mean_size": 12.3}, "RPBE-D3 against r²SCAN+rVV10": {"on_each_member's_sign": {"agree": 3, "disagree": 0}, "on_each_pair's_order": {"agree": 3, "disagree": 0}, "mean_difference": 0.0367, "mean_absolute_difference_as_percent_of_the_mean_size": 13.5, "mean_absolute_difference_in_changes_between_members_as_percent_of_their_mean_size": 26.0}, "HSE06-D3 against r²SCAN+rVV10": {"on_each_member's_sign": {"agree": 3, "disagree": 0}, "on_each_pair's_order": {"agree": 3, "disagree": 0}, "mean_difference": -0.0333, "mean_absolute_difference_as_percent_of_the_mean_size": 7.1, "mean_absolute_difference_in_changes_between_members_as_percent_of_their_mean_size": 1.4}, "ωB97M-V against r²SCAN+rVV10": {"on_each_member's_sign": {"agree": 3, "disagree": 0}, "on_each_pair's_order": {"agree": 3, "disagree": 0}, "mean_difference": 0.0, "mean_absolute_difference_as_percent_of_the_mean_size": 2.8, "mean_absolute_difference_in_changes_between_members_as_percent_of_their_mean_size": 4.1}}}]}